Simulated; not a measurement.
{"formula": "Y2VNi9", "space_group": "P4/mmm", "property": "plasma frequency and Fermi velocity", "method": {"name": "r²SCAN", "program": "The DFT code and BoltzTraP2 26.3.1", "known_error": "In our tests on 28 metals, its plasma frequencies missed the measured ones by 13% in the median and were mostly too high, most of all in the magnets Fe and FeSn, at 1.7 and 2.6 times the measured."}, "notes": ["BoltzTraP2 interpolated the bands from 2166 irreducible k-points. The sums over the Fermi surface are at 300 K, without spin–orbit coupling. The plasma frequency is Drude's, unscreened. All electrons are taken to have one mean free path λ, which isn't calculated. Correlations that make electrons heavier are left out."], "values": {"plasma_frequency_eV": 2.69, "rms_fermi_velocity_1e5_m_per_s": 3.44, "resistivity_times_mean_free_path_1e-16_ohm_m2": 27.9, "lowest_plasma_frequency_eV": 2.44, "highest_plasma_frequency_eV": 2.81, "resistivity_times_mean_free_path_along_best_axis_1e-16_ohm_m2": 24.7, "resistivity_times_mean_free_path_along_worst_axis_1e-16_ohm_m2": 37.6}, "structure": {"cell": {"a": 3.726, "c": 11.131}, "sites": [["Y", "2g", 0, 0, 0.3261], ["V", "1a", 0, 0, 0], ["Ni", "1c", 0.5, 0.5, 0], ["Ni", "2e", 0, 0.5, 0.5], ["Ni", "2h", 0.5, 0.5, 0.3194], ["Ni", "4i", 0, 0.5, 0.1418]], "relaxed_in": "r²SCAN", "starting_structure": "a guess, made by putting other elements into a known structure and scaling its cell"}, "ground_state": {"method": "r²SCAN", "program": "dft", "energy_above_hull_meV_per_atom": 136, "magnetic_order": "none"}, "notes_on_the_results": {"notes": ["The plasma frequency is 2.81 eV in the ab plane and 2.44 along c, with a root mean square of 2.69. On their own k-mesh, these sums have 0.30 states per eV and atom at the Fermi level.", "The resistivity times λ is 24.7 × 10⁻¹⁶ Ω m² in the ab plane and 37.6 along c, with a harmonic mean of 27.9."]}, "run_times": {"this_property": ["r²SCAN single point with band energies (12 atoms, 288 k-points, bands at 60 k-points): 24 s on 4 vCPUs (Intel Xeon).", "r²SCAN single point with band energies, 10 runs (12 atoms, 288 k-points): from 8 s (bands at 140 k-points) to 52 s (bands at 320 k-points) on 16 vCPUs, summing to 5.3 min.", "BoltzTraP2, band interpolation and Boltzmann transport, 5 runs (12 atoms, 10 bands): from 6 s (60 irreducible k-points) to 47 s (2,166 irreducible k-points) on 4 vCPUs (AMD EPYC), summing to 78 s.", "Together these used 91 vCPU-minutes."]}}